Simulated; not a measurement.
{"material": "Fm-3m RbI(110) on Pn-3m SiC₂N₄(110)", "family": "junctions of semiconductors and insulators", "design": {"substrate": "SiC2N4", "film": "RbI", "fit": 1}, "method": "One abrupt interface between two stoichiometric slabs in vacuum, at 0 K, with the film strained to the substrate. Indices are on the axes of each space group's standard setting. Each crystal was relaxed beforehand in r²SCAN+rVV10 in VASP. The learned potential PET-MAD ranked its faces and endings, and with D3 chose the arrangement, and but for magnetic metals and some other magnets set the film's thinning and inner displacements and each slab's far face, which DFT holds as they are. r²SCAN+rVV10 in our DFT code (PAW, 480 eV, dipole correction) relaxed up to 6 Å on each side of the interface, and the same atoms of each slab alone, for up to three pairs of endings. The values are those of the pair with the highest work of separation less the cost of its two cuts, which is the potential's less what the bare slabs gain in DFT. That pair's bare substrate is then looked up in a table, made once beforehand, of the slabs that this library's calculations relaxed for the same cut of that face. The lowest in the same cell and on the same k-mesh is taken, unless one on another mesh, or in a smaller cell that tiles this one, is clearly lower. Any with more paired anions is passed over. The table's slab is run as it stands, in this cell and on this k-mesh, and here it's 0.53 J/m² lower than the search's own. So the work of separation, the substrate's bare levels and the dipole are that slab's. The bare film is the search's own, and may not be its lowest. The film is then joined to that slab again, as it is wherever under 0.5 J/m² of work is left. On that build the new cell ends 0.36 J/m² below the first, so it's reported, and its positions from the learned potential are that placing's. The single points of both bare slabs are then that build's too, as are the bulk runs that line the slabs up. HSE06's edges are from an earlier build, and keep the places that they have there against the middle of r²SCAN+rVV10's gap. Band edges are those of the unstrained bulk crystals in HSE06, plus any spin–orbit shift, lined up by the atoms' potentials in each slab's middle, and followed to the interface along any field there. The spin–orbit shifts of RbI are from r²SCAN in VASP.", "check_against_measurements": {"summary": "The valence offsets were compared with published measurements on 103 pairs, whatever face was measured, and the conduction offsets on 40, many of them derived from measured gaps. They were 0.91 and 0.93 eV off (root mean square). Half of the valence offsets were within 0.38 eV, but 19 missed by over 1 eV, and the worst by 3.9 eV. Sorted afterwards, those with a face that is said to be made neutral by a partly filled plane, or with a warning of a field, did no better than predicting no change, and those with a gap of over 6 eV were about 1.2 eV off. The work and the dipole are unchecked. About a fifth of the library was added after this comparison: most of its magnets, ordered alloys and semimetals, every crystal of over 24 atoms, and those with Pr, Nd or a noble gas.", "properties": {"valence offset": {"bar": "missed, with a mean error in a change of 0.92 eV, against a bar of 0.35 and 1.76 for predicting no change", "least_change_taken_as_resolved": "0.95 eV"}, "conduction offset": {"bar": "missed, with a mean error in a change of 0.70 eV, against a bar of 0.35 and 1.42 for predicting no change", "least_change_taken_as_resolved": "0.95 eV"}}}, "known_limit": "Our DFT code often warns that a k-mesh, which is shifted off Γ, lacks the crystal's symmetry. For 107 bulk crystals with that warning, the HSE06 gaps were within 0.1 eV of VASP's. Its effect on the slabs is untested.", "warnings": ["Nothing tests how far the two crystals would react in time, or whether this interface could be grown. Other faces, endings or oxygen contents can give very different values."], "caution": "Some of these results are doubtful; see the notes after them.", "substrate": {"formula": "SiC2N4", "space_group": "Pn-3m", "lattice_lengths_A": [6.639, 6.639, 6.639], "face": "(110)", "cells_in_the_ending": 1, "outer_planes_before_relaxing": "N, C at 1.0 Å, N at 2.0 Å (the cut goes through a plane of N₂, and leaves it partly filled, with N)", "on_the_relaxed_bare_face": "each element's outermost atom lies at a depth of 0.0 Å for N, 0.1 Å for C and 1.1 Å for Si", "hse06_gap_eV": 5.56, "r2scan_rvv10_gap_without_spin_orbit_coupling_eV": 4.79, "spin_orbit_coupling_included": false, "bare_ionisation_energy_eV": 7.37, "bare_electron_affinity_eV": 1.8}, "film": {"formula": "RbI", "space_group": "Fm-3m", "lattice_lengths_A": [7.315, 7.315, 7.315], "face": "(110)", "cells_in_the_ending": 1, "outer_planes_before_relaxing": "RbI, RbI at 2.6 Å", "on_the_relaxed_bare_face": "each element's outermost atom lies at a depth of 0.0 Å for I and 0.1 Å for Rb", "note": "The lattice lengths are the unstrained crystal's, and the bare levels the strained film's.", "hse06_gap_eV": 4.61, "r2scan_rvv10_gap_without_spin_orbit_coupling_eV": 4.42, "spin_orbit_coupling_included": true, "bare_ionisation_energy_eV": 5.98, "bare_electron_affinity_eV": 1.37}, "fit": "3 cells of RbI(110) on 2 of SiC₂N₄(110), with [1-1-2] along [1-10], in 124.7 Å² and 154 atoms; the film is strained by +4.8% and +4.8% in the plane and −3.7% along its normal", "values": {"valence_offset_eV": 1.47, "conduction_offset_eV": 0.52, "work_of_separation_J_per_m2": 0.13, "shortest_distance_across_A": 3.12, "interface_dipole_eV": 0.08, "alignment": "staggered (type II), with the lower conduction edge in SiC₂N₄ and the higher valence edge in RbI"}, "standard_errors": {}, "definitions": {"valence_offset_eV": "The film's valence edge less the substrate's.", "conduction_offset_eV": "The film's conduction edge less the substrate's.", "work_of_separation_J_per_m2": "The energy to part the interface into two relaxed slabs, with the film still strained.", "shortest_distance_across_A": "The shortest distance between an atom of the substrate and one of the film.", "interface_dipole_eV": "How far joining raises the film's levels against the substrate's, from where a common vacuum level puts them."}, "search": ["the learned potential PET-MAD, with D3's dispersion, relaxed 32 placings, and has a work of separation of 0.35 J/m² for the first joined cell, against its own bare slabs", "SiC₂N₄ ends, before relaxing and in one cell of its face, in N, C at 1.0 Å, N at 2.0 Å (the cut goes through a plane of N₂, and leaves it partly filled, with N)", "RbI ends, before relaxing and in one cell of its face, in RbI, RbI at 2.6 Å"], "other_endings": [], "bonding": "shortest distance across 3.12 Å (Rb–C, the film's atom first); contacts within 1.17 times their covalent radii and 0.7 Å of both atoms' shortest: Rb–C 1.6 per nm² at 3.12–3.30 Å, Rb–N 2.4 per nm² at 3.14–3.36 Å", "structure": {"cell_A": [[0.0, 9.39, 0.0], [-13.279, 0.0, 0.0], [0.0, 0.0, 50.4]], "symbols": "N C N Si Si C C N N N N N N C C N N Si Si C C N N N N N N C C N N Si Si C C N N N N N N C C N N Si Si C C N N N N N C N N C N Si Si C C N N N N N N C C N N Si Si C C N N N N N N C C N N Si Si C C N N N N N N C C N N Si Si C C N N N N N C N Rb I Rb I Rb I Rb I Rb I Rb I Rb I Rb I Rb I Rb I Rb I Rb I Rb I Rb I Rb I Rb I Rb I Rb I Rb I Rb I Rb I", "substrate_atoms": 112, "positions_from_the_learned_potential_A": [[-4.8, 4.97, 7.6], [-5.18, 5.06, 8.72], [-5.51, 5.14, 9.95], [-6.69, 5.15, 11.05], [-2.95, 0.44, 11.58], [-1.91, 7.36, 11.18], [-1.57, 2.67, 10.94], [-2.76, 8.24, 11.42], [-1.18, 6.46, 10.97], [-1.98, 1.5, 10.83], [-1.09, 3.74, 11.01], [-4.21, 1.0, 12.48], [-6.12, 5.23, 12.64], [-4.94, 0.45, 13.3], [-5.18, 4.98, 13.37], [-5.67, 0.0, 14.11], [-4.29, 4.69, 14.11], [-6.64, 0.0, 15.48], [-3.32, 4.69, 15.48], [-1.66, 2.35, 15.48], [-1.66, 7.04, 15.48], [-2.35, 3.33, 15.48], [-0.97, 1.37, 15.48], [-2.35, 6.06, 15.48], [-0.97, 8.02, 15.48], [-4.29, 4.69, 16.84], [-5.67, 0.0, 16.84], [-4.98, 4.69, 17.82], [-4.98, 0.0, 17.82], [-5.67, 4.69, 18.81], [-4.29, 0.0, 18.81], [-6.64, 4.69, 20.17], [-3.32, 0.0, 20.17], [-1.66, 7.04, 20.17], [-1.66, 2.35, 20.17], [-2.35, 8.02, 20.17], [-0.97, 6.06, 20.17], [-2.35, 1.37, 20.17], [-0.97, 3.33, 20.17], [-4.31, 0.01, 21.54], [-5.65, 4.69, 21.54], [-5.32, 9.15, 22.13], [-4.72, 5.2, 22.1], [-6.35, 8.9, 22.72], [-3.77, 5.71, 22.65], [-7.0, 8.84, 24.29], [-3.05, 5.83, 24.19], [-2.07, 3.26, 24.34], [-1.31, 7.97, 24.38], [-2.56, 4.3, 24.71], [-1.64, 2.19, 23.99], [-1.73, 6.87, 24.07], [-0.84, 9.02, 24.71], [-5.85, 8.18, 25.36], [-5.02, 7.3, 25.29], [-4.18, 6.43, 25.32], [-11.44, 4.97, 7.6], [-11.82, 5.06, 8.72], [-12.14, 5.14, 9.95], [-0.05, 5.15, 11.05], [-9.59, 0.44, 11.58], [-8.55, 7.36, 11.18], [-8.21, 2.67, 10.94], [-9.4, 8.24, 11.42], [-7.82, 6.46, 10.97], [-8.62, 1.5, 10.83], [-7.73, 3.74, 11.01], [-10.85, 1.0, 12.48], [-12.75, 5.23, 12.64], [-11.58, 0.45, 13.3], [-11.82, 4.98, 13.37], [-12.31, 0.0, 14.11], [-10.92, 4.69, 14.11], [0.0, 0.0, 15.48], [-9.96, 4.69, 15.48], [-8.3, 2.35, 15.48], [-8.3, 7.04, 15.48], [-8.99, 3.33, 15.48], [-7.61, 1.37, 15.48], [-8.99, 6.06, 15.48], [-7.61, 8.02, 15.48], [-10.92, 4.69, 16.84], [-12.31, 0.0, 16.84], [-11.62, 4.69, 17.82], [-11.62, 0.0, 17.82], [-12.31, 4.69, 18.81], [-10.92, 0.0, 18.81], [0.0, 4.69, 20.17], [-9.96, 0.0, 20.17], [-8.3, 7.04, 20.17], [-8.3, 2.35, 20.17], [-8.99, 8.02, 20.17], [-7.61, 6.06, 20.17], [-8.99, 1.37, 20.17], [-7.61, 3.33, 20.17], [-10.95, 9.38, 21.54], [-12.3, 4.71, 21.55], [-11.91, 0.48, 22.08], [-11.27, 4.45, 22.11], [-12.88, 0.96, 22.62], [-10.23, 4.19, 22.68], [-0.32, 1.14, 24.15], [-9.62, 4.14, 24.26], [-7.83, 2.08, 24.52], [-8.79, 6.77, 24.5], [-8.21, 3.19, 24.26], [-7.37, 1.0, 24.82], [-9.25, 5.7, 24.8], [-8.4, 7.89, 24.25], [-12.47, 1.75, 25.26], [-11.62, 2.62, 25.24], [-10.78, 3.49, 25.31], [-13.26, 5.25, 42.73], [-2.2, 2.12, 42.8], [-13.27, 0.56, 40.42], [-11.05, 3.69, 40.42], [-13.26, 5.26, 37.87], [-11.05, 8.39, 37.87], [-13.26, 0.57, 35.38], [-11.05, 3.7, 35.38], [-13.26, 5.26, 32.88], [-2.19, 2.13, 32.88], [-13.26, 0.56, 30.33], [-11.05, 3.68, 30.35], [-13.27, 5.24, 28.03], [-2.19, 2.13, 27.94], [-8.84, 2.12, 42.73], [-11.05, 8.38, 42.8], [-8.84, 6.82, 40.42], [-6.62, 0.56, 40.42], [-8.83, 2.13, 37.87], [-6.62, 5.26, 37.87], [-8.83, 6.83, 35.38], [-6.62, 0.57, 35.38], [-8.83, 2.13, 32.88], [-11.05, 8.39, 32.88], [-8.84, 6.82, 30.31], [-6.62, 0.56, 30.34], [-8.84, 2.12, 28.02], [-11.05, 8.38, 27.94], [-4.41, 8.38, 42.73], [-6.62, 5.25, 42.8], [-4.42, 3.69, 40.42], [-2.2, 6.82, 40.42], [-4.41, 8.39, 37.87], [-2.19, 2.13, 37.87], [-4.41, 3.7, 35.38], [-2.19, 6.83, 35.38], [-4.41, 8.39, 32.88], [-6.62, 5.26, 32.88], [-4.41, 3.7, 30.32], [-2.19, 6.82, 30.34], [-4.4, 8.39, 28.02], [-6.62, 5.25, 27.94]], "relaxed_positions_A": [[-4.8, 4.97, 7.6], [-5.18, 5.06, 8.72], [-5.51, 5.14, 9.95], [-6.69, 5.15, 11.05], [-2.95, 0.44, 11.58], [-1.91, 7.36, 11.18], [-1.57, 2.67, 10.94], [-2.76, 8.24, 11.42], [-1.18, 6.46, 10.97], [-1.98, 1.5, 10.83], [-1.09, 3.74, 11.01], [-4.21, 1.0, 12.48], [-6.12, 5.23, 12.64], [-4.94, 0.45, 13.3], [-5.18, 4.98, 13.37], [-5.67, 0.0, 14.11], [-4.29, 4.69, 14.11], [-6.64, 0.0, 15.48], [-3.32, 4.69, 15.48], [-1.66, 2.35, 15.48], [-1.66, 7.04, 15.48], [-2.35, 3.33, 15.48], [-0.97, 1.37, 15.48], [-2.35, 6.06, 15.48], [-0.97, 8.02, 15.48], [-4.29, 4.69, 16.84], [-5.67, 0.0, 16.84], [-4.98, 4.69, 17.82], [-4.98, 0.0, 17.82], [-5.67, 4.69, 18.81], [-4.29, 0.0, 18.81], [-6.64, 4.69, 20.17], [-3.32, 0.0, 20.17], [-1.66, 7.04, 20.17], [-1.66, 2.35, 20.17], [-2.35, 8.02, 20.17], [-0.97, 6.06, 20.17], [-2.35, 1.37, 20.17], [-0.97, 3.33, 20.17], [-4.32, 0.01, 21.53], [-5.63, 4.69, 21.54], [-5.38, 9.22, 22.07], [-4.63, 5.16, 22.01], [-6.45, 9.05, 22.61], [-3.61, 5.61, 22.48], [-7.02, 8.82, 24.2], [-2.91, 5.8, 24.02], [-2.05, 3.22, 24.27], [-1.21, 7.89, 24.27], [-2.46, 4.3, 24.64], [-1.68, 2.13, 23.91], [-1.53, 6.78, 23.91], [-0.84, 8.97, 24.67], [-5.75, 8.21, 25.16], [-4.91, 7.34, 25.04], [-4.03, 6.52, 25.08], [-11.44, 4.97, 7.6], [-11.82, 5.06, 8.72], [-12.14, 5.14, 9.95], [-0.05, 5.15, 11.05], [-9.59, 0.44, 11.58], [-8.55, 7.36, 11.18], [-8.21, 2.67, 10.94], [-9.4, 8.24, 11.42], [-7.82, 6.46, 10.97], [-8.62, 1.5, 10.83], [-7.73, 3.74, 11.01], [-10.85, 1.0, 12.48], [-12.75, 5.23, 12.64], [-11.58, 0.45, 13.3], [-11.82, 4.98, 13.37], [-12.31, 0.0, 14.11], [-10.92, 4.69, 14.11], [0.0, 0.0, 15.48], [-9.96, 4.69, 15.48], [-8.3, 2.35, 15.48], [-8.3, 7.04, 15.48], [-8.99, 3.33, 15.48], [-7.61, 1.37, 15.48], [-8.99, 6.06, 15.48], [-7.61, 8.02, 15.48], [-10.92, 4.69, 16.84], [-12.31, 0.0, 16.84], [-11.62, 4.69, 17.82], [-11.62, 0.0, 17.82], [-12.31, 4.69, 18.81], [-10.92, 0.0, 18.81], [0.0, 4.69, 20.17], [-9.96, 0.0, 20.17], [-8.3, 7.04, 20.17], [-8.3, 2.35, 20.17], [-8.99, 8.02, 20.17], [-7.61, 6.06, 20.17], [-8.99, 1.37, 20.17], [-7.61, 3.33, 20.17], [-10.95, 9.37, 21.54], [-12.31, 4.7, 21.55], [-11.92, 0.45, 22.07], [-11.35, 4.33, 22.18], [-12.92, 0.9, 22.58], [-10.39, 3.96, 22.81], [-0.36, 1.1, 24.11], [-9.69, 4.08, 24.35], [-7.89, 2.01, 24.56], [-8.82, 6.72, 24.46], [-8.28, 3.13, 24.34], [-7.45, 0.93, 24.87], [-9.37, 5.68, 24.74], [-8.34, 7.79, 24.17], [-12.5, 1.77, 25.17], [-11.64, 2.6, 25.3], [-10.79, 3.45, 25.52], [-13.14, 5.14, 42.39], [-2.08, 2.01, 42.46], [-13.15, 0.44, 40.08], [-10.93, 3.57, 40.08], [-13.14, 5.15, 37.53], [-10.93, 8.28, 37.53], [-13.14, 0.45, 35.04], [-10.93, 3.58, 35.04], [-13.14, 5.15, 32.55], [-2.07, 2.02, 32.55], [-13.07, 0.43, 30.0], [-10.95, 3.59, 30.06], [-13.01, 5.16, 27.56], [-2.03, 2.01, 27.69], [-8.72, 2.01, 42.39], [-10.93, 8.27, 42.46], [-8.72, 6.7, 40.08], [-6.5, 0.44, 40.08], [-8.71, 2.02, 37.53], [-6.5, 5.15, 37.53], [-8.71, 6.71, 35.04], [-6.5, 0.45, 35.04], [-8.71, 2.02, 32.55], [-10.93, 8.28, 32.55], [-8.74, 6.71, 29.96], [-6.53, 0.46, 30.11], [-8.73, 2.01, 27.74], [-10.89, 8.31, 27.47], [-4.29, 8.27, 42.39], [-6.5, 5.14, 42.46], [-4.3, 3.57, 40.08], [-2.08, 6.7, 40.08], [-4.29, 8.28, 37.53], [-2.07, 2.02, 37.53], [-4.29, 3.58, 35.04], [-2.07, 6.71, 35.04], [-4.29, 8.28, 32.55], [-6.5, 5.15, 32.55], [-4.3, 3.63, 29.99], [-1.99, 6.68, 30.0], [-4.21, 8.43, 27.88], [-6.6, 5.08, 27.58]], "largest_force_eV_per_A": 0.154}, "notes_on_the_results": {"warnings": ["Alone, the slab of SiC₂N₄ has states deep in its gap, as a face that isn't fully reconstructed does. Its bare levels, the dipole and the work may therefore be far from a real surface's, and so may the line-up where the crystals hardly bond.", "In the slab of RbI, the elements' potentials have shifted from the bulk's by amounts that differ by 0.25 eV, and their mean places its edges.", "The joined cell has rearranged, moving an atom of N in SiC₂N₄ by 3.8 Å, and another search could end elsewhere.", "Alone, the slab of SiC₂N₄ has rearranged, moving an atom of N by 3.8 Å, much as in the joined cell. Its bare levels are that slab's, and the work is measured against it.", "In the joined cell, through much of the slab of SiC₂N₄, some distances between neighbours have changed by about 0.5 Å beyond any strain, so it may no longer have the structure that is named.", "The comparison with measurements had each search's own bare slabs and joined cell, so it doesn't test a work that is found this way."]}, "run_times": ["structure search with the learned potential PET-MAD and D3 (154 atoms): 718 s on 16 vCPUs (AMD EPYC).", "r²SCAN+rVV10 potentials and edges of a bulk crystal in our DFT code, 2 runs (2 to 14 atoms): 3 to 5 s each on 16 vCPUs (AMD EPYC).", "HSE06 band edges of a bulk crystal in our DFT code, 2 runs (2 to 14 atoms): 5 to 7 s each on 16 vCPUs (AMD EPYC).", "r²SCAN+rVV10 relaxation of a slab in our DFT code, 3 runs (42 to 154 atoms): 34 to 492 s each on 16 vCPUs (AMD EPYC, Intel Xeon).", "r²SCAN+rVV10 single point of a slab in our DFT code, 3 runs (42 to 154 atoms): 26 to 86 s each on 16 vCPUs (AMD EPYC, Intel Xeon).", "r²SCAN+rVV10 single point of the table's slab in our DFT code (112 atoms): 36 s on 16 vCPUs (Intel Xeon).", "r²SCAN+rVV10 single point of a slab in our DFT code, 3 runs (42 to 154 atoms): 69 to 128 s each on 8 vCPUs (AMD EPYC, Intel Xeon).", "potentials and band edges of a bulk crystal in our DFT code, in r²SCAN+rVV10, 2 runs (2 to 14 atoms): 5 to 7 s each on 16 vCPUs (AMD EPYC, Intel Xeon).", "search of a film's placings with the learned potential PET-MAD and D3 (154 atoms): 90 s on 16 vCPUs (AMD EPYC).", "r²SCAN+rVV10 relaxation of a slab in our DFT code (154 atoms): 1,901 s on 16 vCPUs (Intel Xeon).", "r²SCAN+rVV10 single point of a slab in our DFT code (154 atoms): 186 s on 16 vCPUs (Intel Xeon).", "HSE06 band edges of SiC₂N₄, at listed points and over the zone, in our DFT code (14 atoms): 13 s on 16 vCPUs (AMD EPYC).", "HSE06 band edges of RbI, at listed points and over the zone, in our DFT code (2 atoms): 14 s on 16 vCPUs (AMD EPYC)."]}